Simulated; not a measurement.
{"formula": "Ra3AsBr3", "space_group": "Pm-3m", "property": "band gap", "method": {"name": "HSE06, without phonons or spin–orbit coupling, but for the values that name the coupling", "program": "dft", "known_error": "In our tests on 150 semiconductors to which it gave 1 to 4 eV, HSE06 missed the measured gap by 0.3 eV on average, and was up to about 1 eV too narrow in ionic ones."}, "notes": ["The change that spin–orbit coupling makes to the gap is from HSE06 made self-consistent with it.", "The remaining notes are on the crystal's structure and ground state.", "Nearly all the compounds of Ra from which the hull is built are copies of like elements' compounds, so a missing competing phase is likelier than usual."], "values": {"band_gap_eV": 1.59, "gap_type": "direct", "valence_top_at": "Γ", "conduction_bottom_at": "Γ", "least_direct_gap_eV": 1.59, "band_gap_with_spin_orbit_eV": 1.59, "least_direct_gap_with_spin_orbit_eV": 1.59}, "structure": {"cell": {"a": 6.775}, "sites": [["Ra", "3c", 0, 0.5, 0.5], ["As", "1b", 0.5, 0.5, 0.5], ["Br", "3d", 0.5, 0, 0]], "relaxed_in": "r²SCAN+rVV10", "starting_structure": "a guess, made by putting other elements into another crystal's structure, with its cell estimated from like compounds, by learned potentials and a fit to DFT's volumes"}, "ground_state": {"method": "r²SCAN+rVV10", "program": "dft", "energy_above_hull_meV_per_atom": 69, "band_gap_eV": 1.23, "band_gap_with_spin_orbit_eV": 1.22, "magnetic_order": "none"}, "run_times": {"this_property": ["HSE06 single point with band energies (7 atoms, 54 k-points, bands at 2 k-points): 21 s on 16 vCPUs (Intel Xeon).", "HSE06 single point (7 atoms, 3×3×3 k-mesh): 11 s on 16 vCPUs (Intel Xeon).", "HSE06+SOC single point (7 atoms, 3×3×3 k-mesh): 3.2 min on 32 vCPUs (Intel Xeon).", "Together these used 1.9 vCPU-hours."]}}